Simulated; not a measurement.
{"series": "Single impacts of an atom at 5 eV on bare Si(100), with buckled dimers (p(2×2)), along the normal, aimed at a point 0.1 Å from the highest Si atom", "what_changes": "the projectile", "about": "These values are gathered from the members' own records, and the series may have further members that aren't given here. A pair of members is compared in the methods that have both. The methods disagree on it if two put it in opposite orders, each by more than any stated margin, and it's otherwise too close to tell if one is within that margin. Signs are counted likewise. A percentage is null where the mean size is within the margin. Agreement between methods doesn't show that they're right.", "quantities": [{"quantity": "the share of its energy that the projectile takes away, in %", "methods_and_checks": ["Each value is from one trajectory of a neutral atom into a slab at rest, by Born–Oppenheimer dynamics in VASP in the functional that is named. It hasn't been checked against measurements. The periodic cells are small, which can change what leaves and the damage. Such cells were tested against much larger ones with Ar, on a learned potential. Where either cell lost an atom off its top, both lost as many in about 70%. The counts of broken bonds differed by 28% of their mean. Bonds are judged by distance."], "members": [{"member": "H", "note": "In r²SCAN: The H is reflected, and keeps 4.00 eV (79.9% of its energy). Nothing else leaves within 76 fs. No bond is left broken or new.", "r²SCAN": 79.9}, {"member": "F", "note": "In r²SCAN: The F stays, and once relaxed lies 0.6 Å above the host's top, bonded to 1 Si (1.62 Å). Nothing leaves within 324 fs. Once relaxed, atoms of the slab that have moved by over 1 Å: 1 Si (it began 1.4 Å beneath the host's top). The furthest move is 1.01 Å. Bonds between its remaining atoms that are broken: 1 Si–Si. New ones: 1 Si–Si (2.46 Å). Its own record lists a doubt.", "r²SCAN": 0.0}, {"member": "Cl", "note": "In r²SCAN: The Cl stays, and once relaxed lies 1.7 Å above the host's top, bonded to 1 Si (2.08 Å). Nothing leaves within 339 fs. Once relaxed, the slab's remaining atoms are within 0.6 Å of their places, and no bond between them is broken or new.", "r²SCAN": 0.0}]}, {"quantity": "the projectile's greatest depth beneath the host's highest atom, in Å", "methods_and_checks": ["Each value is from one trajectory of a neutral atom into a slab at rest, by Born–Oppenheimer dynamics in VASP in the functional that is named. It hasn't been checked against measurements."], "members": [{"member": "H", "r²SCAN": -0.9}, {"member": "F", "note": "Its own record lists a doubt.", "r²SCAN": 0.33}, {"member": "Cl", "r²SCAN": -0.19}]}, {"quantity": "the greatest kinetic energy of any of the slab's atoms, in eV", "methods_and_checks": ["Each value is from one trajectory of a neutral atom into a slab at rest, by Born–Oppenheimer dynamics in VASP in the functional that is named. It hasn't been checked against measurements."], "members": [{"member": "H", "r²SCAN": 1.05}, {"member": "F", "note": "Its own record lists a doubt.", "r²SCAN": 9.26}, {"member": "Cl", "r²SCAN": 7.66}]}, {"quantity": "the potential energy at the step with the greatest force on the projectile, in eV", "methods_and_checks": ["Single points in VASP on structures from one r²SCAN trajectory for each member, counted from the slab at rest and the projectile far away. All the methods share those structures, and what an impact leaves is partly chance, so their agreement doesn't make a jump between members a trend. No such energy has been checked against a measurement."], "members": [{"member": "H", "r²SCAN": 4.74, "r²SCAN+rVV10": 4.73, "PBEsol": 4.84, "RPBE": 5.05}, {"member": "F", "note": "Its own record lists a doubt.", "r²SCAN": 1.47, "r²SCAN+rVV10": 1.43, "PBEsol": 1.29, "RPBE": 2.24}, {"member": "Cl", "r²SCAN": 0.25, "r²SCAN+rVV10": 0.16, "PBEsol": 0.03, "RPBE": 0.8}], "agreement": {"margin": 0.2, "all methods": {"on_each_member's_sign": {"agree": 2, "disagree": 0, "too_close_to_tell": 1}, "on_each_pair's_order": {"agree": 3, "disagree": 0}}, "r²SCAN+rVV10 against r²SCAN": {"on_each_member's_sign": {"agree": 2, "disagree": 0, "too_close_to_tell": 1}, "on_each_pair's_order": {"agree": 3, "disagree": 0}, "mean_difference": -0.0467, "mean_absolute_difference_as_percent_of_the_mean_size": 2.2, "mean_absolute_difference_in_changes_between_members_as_percent_of_their_mean_size": 1.8}, "PBEsol against r²SCAN": {"on_each_member's_sign": {"agree": 2, "disagree": 0, "too_close_to_tell": 1}, "on_each_pair's_order": {"agree": 3, "disagree": 0}, "mean_difference": -0.1, "mean_absolute_difference_as_percent_of_the_mean_size": 7.7, "mean_absolute_difference_in_changes_between_members_as_percent_of_their_mean_size": 7.1}, "RPBE against r²SCAN": {"on_each_member's_sign": {"agree": 3, "disagree": 0}, "on_each_pair's_order": {"agree": 3, "disagree": 0}, "mean_difference": 0.543, "mean_absolute_difference_as_percent_of_the_mean_size": 25.2, "mean_absolute_difference_in_changes_between_members_as_percent_of_their_mean_size": 10.2}}}, {"quantity": "the lasting energy of the relaxed slab and of all that left it, in eV", "methods_and_checks": ["Single points in VASP on structures from one r²SCAN trajectory for each member, counted from the slab at rest and the projectile far away. All the methods share those structures, and what an impact leaves is partly chance, so their agreement doesn't make a jump between members a trend. No such energy has been checked against a measurement. The periodic cells are small, which can change what leaves and the damage. Such cells were tested against much larger ones with Ar, on a learned potential. Where either cell lost an atom off its top, both lost as many in about 70%. The counts of broken bonds differed by 28% of their mean. Bonds are judged by distance."], "members": [{"member": "H", "note": "No bond is left broken or new."}, {"member": "F", "note": "One k-point couples the damage to its periodic images, so each method's value includes +0.28 eV, by which a shifted 2×2 mesh changes r²SCAN's on the same structures. Its own record lists a doubt.", "r²SCAN": -4.51, "r²SCAN+rVV10": -4.59, "PBEsol": -4.95, "RPBE": -4.08}, {"member": "Cl", "note": "One k-point couples the damage to its periodic images, so each method's value includes +0.13 eV, by which a shifted 2×2 mesh changes r²SCAN's on the same structures.", "r²SCAN": -3.83, "r²SCAN+rVV10": -3.94, "PBEsol": -3.79, "RPBE": -3.18}], "agreement": {"margin": 0.3, "all methods": {"on_each_member's_sign": {"agree": 2, "disagree": 0}, "on_each_pair's_order": {"agree": 1, "disagree": 0}}, "r²SCAN+rVV10 against r²SCAN": {"on_each_member's_sign": {"agree": 2, "disagree": 0}, "on_each_pair's_order": {"agree": 1, "disagree": 0}, "mean_difference": -0.095, "mean_absolute_difference_as_percent_of_the_mean_size": 2.3, "mean_absolute_difference_in_changes_between_members_as_percent_of_their_mean_size": 4.4}, "PBEsol against r²SCAN": {"on_each_member's_sign": {"agree": 2, "disagree": 0}, "on_each_pair's_order": {"agree": 1, "disagree": 0}, "mean_difference": -0.2, "mean_absolute_difference_as_percent_of_the_mean_size": 5.8, "mean_absolute_difference_in_changes_between_members_as_percent_of_their_mean_size": 70.6}, "RPBE against r²SCAN": {"on_each_member's_sign": {"agree": 2, "disagree": 0}, "on_each_pair's_order": {"agree": 1, "disagree": 0}, "mean_difference": 0.54, "mean_absolute_difference_as_percent_of_the_mean_size": 12.9, "mean_absolute_difference_in_changes_between_members_as_percent_of_their_mean_size": 32.4}}}]}